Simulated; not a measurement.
{"material": "Pm-3m NbIr₃(111) on Pnma NdBO₃(011)", "family": "metals on semiconductors and insulators", "design": {"substrate": "NdBO3", "film": "NbIr3", "fit": 1}, "method": "One abrupt interface between two stoichiometric slabs in vacuum, at 0 K, with the film strained to the substrate. Indices are on the axes of each space group's standard setting. Each crystal was relaxed beforehand in r²SCAN+rVV10 in VASP. The learned potential PET-MAD ranked its faces and endings, and with D3 chose the arrangement, and but for magnetic metals and some other magnets set the film's thinning and inner displacements and each slab's far face, which DFT holds as they are. r²SCAN+rVV10 in our DFT code (PAW, 480 eV, dipole correction) relaxed up to 6 Å on each side of the interface, and the same atoms of each slab alone, for up to three pairs of endings. The values are those of the pair with the highest work of separation less the cost of its two cuts, which is the potential's less what the bare slabs gain in DFT. Band edges are those of the unstrained bulk crystals in HSE06, plus any spin–orbit shift from r²SCAN in VASP, lined up by the atoms' potentials in each slab's middle, and followed to the interface along any field there.", "check_against_measurements": {"summary": "The barriers were compared with published measurements on 249 pairs, whatever face was measured and with a pair's two barriers related by its measured gap, and were 0.45 eV off for electrons and 0.53 for holes (root mean square), with the largest misses on wide gaps. Their differences between two substrates under one metal beat predicting none, though for electrons only narrowly without the gaps of over 5 eV, but those between two metals on one substrate didn't: they were 0.44 eV off against 0.38, though 70% of those measured at 0.2 eV or more had the right sign. The works were compared with those of 62 pairs, mostly from liquid drops on ceramics or glass and then raised by 28% (the median by which the solid metals' calculated surface energies exceed their liquids' measured surface tensions), and were 0.76 J/m² too high on average, most of all on nitrides, SiC and diamond, and their differences were worse than predicting none (1.04 against 0.54 J/m²). The dipole is unchecked. Where two metals' barriers were calculated to differ by 0.65 eV or more, the measured difference was typically a third of that, so a ranking of metals is the calculation's, and may not hold in real contacts. The 25 electron barriers that were calculated at 0.6 eV or less, with 1.5 eV or more for holes, were 0.5 eV too low on average. About a fifth of the library was added after this comparison: most of its magnets, ordered alloys and semimetals, every crystal of over 24 atoms, and those with Pr, Nd or a noble gas. Eleven electron barriers with those metals, seven of them Cr's, were then 0.77 eV off, or 0.43 without Cr on BN, which was 2.2 eV too low. Three more were stopped unfinished.", "properties": {"electron barrier": {"bar": "missed, with an error in a change of substrate of 0.63 eV, against a bar of 0.40 and 1.31 for predicting no change", "least_change_taken_as_resolved": "0.65 eV"}, "hole barrier": {"bar": "missed, with an error in a change of substrate of 0.80 eV, against a bar of 0.40 and 1.71 for predicting no change", "least_change_taken_as_resolved": "0.8 eV"}}, "failed": {"a barrier's change between two metals on one substrate": "an error of 0.44 eV, against a bar of 0.40 and 0.38 for predicting no change", "work of separation": "an error in a change of 1.04 J/m², against a bar of 0.45 and 0.54 for predicting no change"}}, "known_limit": "Against measurements of liquid metals on crystals with a gap, this method's works of separation did worse than predicting no change. They are those of ideal, clean faces, and can be many times the measured ones, above all on diamond, SiC and nitrides.", "warnings": ["The 4f electrons of Nd are held in the core, as for a trivalent atom, by pslibrary's PAW files with an added f projector that was set by agreement with VASP.", "In real NdBO₃, 4f levels can lie inside this gap, which may then be narrower by half an eV or more, and neither code has them.", "Nothing tests how far the two crystals would react in time, or whether this interface could be grown. Other faces, endings or oxygen contents can give very different values."], "substrate": {"formula": "NdBO3", "space_group": "Pnma", "lattice_lengths_A": [5.695, 5.04, 8.076], "face": "(011)", "cells_in_the_ending": 1, "outer_planes_before_relaxing": "Nd₂O₂, O₄ at 0.7 Å, B₄ at 1.4 Å, O₄ at 2.2 Å", "on_the_relaxed_bare_face": "each element's outermost atom lies at a depth of 0.0 Å for O, 0.2 Å for Nd and 1.3 Å for B", "hse06_gap_eV": 6.42, "r2scan_rvv10_gap_without_spin_orbit_coupling_eV": 5.26, "spin_orbit_coupling_included": true, "bare_ionisation_energy_eV": 5.77, "bare_electron_affinity_eV": -0.65}, "film": {"formula": "NbIr3", "space_group": "Pm-3m", "lattice_lengths_A": [3.888, 3.888, 3.888], "face": "(111)", "cells_in_the_ending": 1, "outer_planes_before_relaxing": "NbIr₃, NbIr₃ at 2.2 Å", "on_the_relaxed_bare_face": "each element's outermost atom lies at a depth of 0.0 Å for Nb and 0.0 Å for Ir", "note": "The lattice lengths are the unstrained crystal's, and the bare levels the strained film's.", "bare_work_function_eV": 5.26}, "fit": "2 cells of NbIr₃(111) on 1 of NdBO₃(011), with [10-1] along [100], in 54.2 Å² and 148 atoms; the film is strained by +3.6% and +0.0% in the plane and −0.6% along its normal", "values": {"electron_barrier_eV": 3.35, "hole_barrier_eV": 3.07, "work_of_separation_J_per_m2": 1.32, "shortest_distance_across_A": 2.18, "interface_dipole_eV": 2.56}, "standard_errors": {}, "definitions": {"electron_barrier_eV": "The substrate's conduction edge less the Fermi level.", "hole_barrier_eV": "The Fermi level less the substrate's valence edge.", "work_of_separation_J_per_m2": "The energy to part the interface into two relaxed slabs, with the film still strained.", "shortest_distance_across_A": "The shortest distance between an atom of the substrate and one of the film.", "interface_dipole_eV": "How far joining raises the film's levels against the substrate's, from where a common vacuum level puts them."}, "search": ["the learned potential PET-MAD, with D3's dispersion, relaxed 32 placings, and has a work of separation of 1.34 J/m² for this one", "NdBO₃ ends, before relaxing and in one cell of its face, in Nd₂O₂, O₄ at 0.7 Å, B₄ at 1.4 Å, O₄ at 2.2 Å", "NbIr₃ ends, before relaxing and in one cell of its face, in NbIr₃, NbIr₃ at 2.2 Å", "the potential has no spin, and was given La in place of Nd"], "other_endings": [], "bonding": "shortest distance across 2.18 Å (Nb–O, the film's atom first); contacts within 1.17 times their covalent radii and 0.7 Å of both atoms' shortest: Nb–O 3.7 per nm² at 2.18 Å, Ir–Nd 3.7 per nm² at 2.79 Å", "structure": {"cell_A": [[5.695, 0.0, 0.0], [0.0, 9.519, 0.0], [0.0, 0.0, 48.0]], "symbols": "Nd Nd O O O O O O B B B B O O O O O O Nd Nd Nd Nd O O O O O O B B B B O O O O O O Nd Nd Nd Nd O O O O O O B B B B O O O O O O Nd Nd Nd Nd O O O O O O B B B B O O O O O O Nd Nd Nd Nd O O O O O O B B B B O O O O O O Nd Nd Nb Ir Ir Ir Nb Ir Ir Ir Nb Ir Ir Ir Nb Ir Ir Ir Nb Ir Ir Ir Nb Ir Ir Ir Nb Ir Ir Ir Nb Ir Ir Ir Nb Ir Ir Ir Nb Ir Ir Ir Nb Ir Ir Ir Nb Ir Ir Ir", "substrate_atoms": 100, "positions_from_the_learned_potential_A": [[1.45, 2.32, 7.33], [1.4, 7.08, 7.33], [0.69, 4.68, 7.2], [2.15, 9.43, 7.2], [3.36, 5.96, 7.91], [5.19, 1.2, 7.91], [3.36, 3.52, 7.94], [5.18, 8.28, 7.94], [3.35, 4.75, 8.53], [5.19, 9.51, 8.53], [2.3, 9.44, 8.55], [0.54, 4.68, 8.56], [2.3, 1.11, 9.25], [0.54, 5.87, 9.25], [2.25, 8.27, 9.29], [0.59, 3.51, 9.29], [5.14, 0.01, 9.93], [3.4, 4.77, 9.93], [4.26, 2.39, 10.06], [4.29, 7.15, 10.06], [1.49, 4.86, 11.5], [1.36, 0.1, 11.5], [0.52, 7.2, 11.67], [2.33, 2.44, 11.67], [3.42, 8.56, 12.21], [5.12, 3.8, 12.21], [3.35, 6.19, 12.3], [5.19, 1.43, 12.3], [3.33, 7.41, 12.94], [5.22, 2.65, 12.94], [2.37, 2.47, 13.04], [0.48, 7.23, 13.04], [2.34, 3.69, 13.68], [0.5, 8.45, 13.68], [2.27, 1.32, 13.76], [0.58, 6.08, 13.76], [5.19, 2.68, 14.31], [3.35, 7.44, 14.31], [4.23, 5.03, 14.42], [4.32, 0.27, 14.42], [1.47, 7.52, 15.83], [1.38, 2.76, 15.83], [0.5, 0.35, 15.95], [2.34, 5.11, 15.95], [3.42, 1.71, 16.49], [5.12, 6.47, 16.49], [3.35, 8.86, 16.58], [5.19, 4.1, 16.58], [3.33, 0.55, 17.21], [5.22, 5.31, 17.21], [2.37, 5.14, 17.32], [0.48, 0.38, 17.32], [2.34, 6.36, 17.95], [0.5, 1.6, 17.95], [2.27, 3.99, 18.04], [0.58, 8.75, 18.04], [5.19, 5.35, 18.58], [3.35, 0.59, 18.58], [4.23, 7.69, 18.7], [4.32, 2.93, 18.7], [1.47, 0.67, 20.11], [1.38, 5.43, 20.11], [0.5, 3.02, 20.22], [2.34, 7.78, 20.22], [3.42, 4.38, 20.76], [5.12, 9.14, 20.76], [3.35, 2.01, 20.85], [5.19, 6.76, 20.85], [3.33, 3.22, 21.49], [5.22, 7.98, 21.49], [2.37, 7.81, 21.59], [0.48, 3.05, 21.59], [2.34, 9.03, 22.23], [0.5, 4.27, 22.23], [2.29, 6.66, 22.33], [0.55, 1.9, 22.33], [5.17, 8.02, 22.87], [3.38, 3.26, 22.87], [4.22, 0.83, 23.04], [4.33, 5.59, 23.04], [1.42, 3.31, 24.47], [1.43, 8.06, 24.47], [0.55, 5.69, 24.53], [2.3, 0.93, 24.53], [3.42, 6.92, 25.27], [5.13, 2.16, 25.28], [3.3, 4.61, 25.32], [5.24, 9.37, 25.32], [3.24, 5.79, 26.01], [5.31, 1.03, 26.02], [2.36, 0.93, 25.94], [0.48, 5.69, 25.94], [2.32, 2.14, 26.54], [0.53, 6.9, 26.54], [2.38, 9.24, 26.54], [0.47, 4.48, 26.54], [5.33, 1.04, 27.42], [3.21, 5.8, 27.42], [4.2, 3.37, 27.2], [4.35, 8.13, 27.2], [0.01, 7.34, 40.8], [1.47, 0.18, 40.8], [2.85, 7.37, 40.79], [4.23, 0.18, 40.8], [2.85, 8.93, 38.69], [1.42, 6.56, 38.64], [0.0, 8.94, 38.64], [4.28, 6.56, 38.64], [2.85, 5.79, 36.4], [4.27, 8.16, 36.4], [0.0, 5.79, 36.4], [1.42, 8.17, 36.4], [5.69, 7.38, 34.19], [1.41, 0.26, 34.2], [2.86, 7.38, 34.18], [4.29, 0.24, 34.19], [2.81, 9.02, 31.94], [1.45, 6.61, 31.94], [0.02, 8.99, 31.96], [4.26, 6.58, 31.95], [2.86, 5.82, 29.57], [4.22, 8.24, 29.88], [2.82, 1.05, 29.8], [1.47, 8.23, 29.79], [2.85, 2.58, 40.8], [4.32, 4.93, 40.8], [0.0, 2.61, 40.79], [1.38, 4.93, 40.8], [5.69, 4.17, 38.69], [4.26, 1.8, 38.64], [2.85, 4.18, 38.64], [1.43, 1.8, 38.64], [0.0, 1.03, 36.4], [1.43, 3.4, 36.4], [2.85, 1.03, 36.4], [4.27, 3.41, 36.4], [2.85, 2.62, 34.19], [4.25, 5.0, 34.19], [5.69, 2.62, 34.18], [1.44, 5.02, 34.19], [0.04, 4.26, 31.94], [4.29, 1.82, 31.95], [2.83, 4.24, 31.96], [1.4, 1.85, 31.94], [5.69, 1.06, 29.57], [1.38, 3.47, 29.79], [0.04, 5.81, 29.8], [4.34, 3.48, 29.88]], "relaxed_positions_A": [[1.45, 2.32, 7.33], [1.4, 7.08, 7.33], [0.69, 4.68, 7.2], [2.15, 9.43, 7.2], [3.36, 5.96, 7.91], [5.19, 1.2, 7.91], [3.36, 3.52, 7.94], [5.18, 8.28, 7.94], [3.35, 4.75, 8.53], [5.19, 9.51, 8.53], [2.3, 9.44, 8.55], [0.54, 4.68, 8.56], [2.3, 1.11, 9.25], [0.54, 5.87, 9.25], [2.25, 8.27, 9.29], [0.59, 3.51, 9.29], [5.14, 0.01, 9.93], [3.4, 4.77, 9.93], [4.26, 2.39, 10.06], [4.29, 7.15, 10.06], [1.49, 4.86, 11.5], [1.36, 0.1, 11.5], [0.52, 7.2, 11.67], [2.33, 2.44, 11.67], [3.42, 8.56, 12.21], [5.12, 3.8, 12.21], [3.35, 6.19, 12.3], [5.19, 1.43, 12.3], [3.33, 7.41, 12.94], [5.22, 2.65, 12.94], [2.37, 2.47, 13.04], [0.48, 7.23, 13.04], [2.34, 3.69, 13.68], [0.5, 8.45, 13.68], [2.27, 1.32, 13.76], [0.58, 6.08, 13.76], [5.19, 2.68, 14.31], [3.35, 7.44, 14.31], [4.23, 5.03, 14.42], [4.32, 0.27, 14.42], [1.47, 7.52, 15.83], [1.38, 2.76, 15.83], [0.5, 0.35, 15.95], [2.34, 5.11, 15.95], [3.42, 1.71, 16.49], [5.12, 6.47, 16.49], [3.35, 8.86, 16.58], [5.19, 4.1, 16.58], [3.33, 0.55, 17.21], [5.22, 5.31, 17.21], [2.37, 5.14, 17.32], [0.48, 0.38, 17.32], [2.34, 6.36, 17.95], [0.5, 1.6, 17.95], [2.27, 3.99, 18.04], [0.58, 8.75, 18.04], [5.19, 5.35, 18.58], [3.35, 0.59, 18.58], [4.23, 7.69, 18.7], [4.32, 2.93, 18.7], [1.47, 0.67, 20.11], [1.38, 5.43, 20.11], [0.5, 3.02, 20.22], [2.34, 7.78, 20.22], [3.42, 4.38, 20.76], [5.12, 9.14, 20.76], [3.35, 2.01, 20.85], [5.19, 6.76, 20.85], [3.33, 3.22, 21.49], [5.22, 7.98, 21.49], [2.37, 7.81, 21.59], [0.48, 3.05, 21.59], [2.34, 9.03, 22.23], [0.5, 4.27, 22.23], [2.29, 6.66, 22.32], [0.56, 1.9, 22.32], [5.16, 8.02, 22.86], [3.38, 3.26, 22.86], [4.21, 0.84, 22.97], [4.33, 5.6, 22.97], [1.44, 3.31, 24.39], [1.4, 8.07, 24.39], [0.52, 5.71, 24.43], [2.33, 0.95, 24.43], [3.38, 6.94, 25.15], [5.16, 2.18, 25.15], [3.29, 4.63, 25.19], [5.25, 9.39, 25.19], [3.24, 5.8, 25.88], [5.3, 1.04, 25.88], [2.37, 0.94, 25.83], [0.48, 5.7, 25.83], [2.35, 2.16, 26.44], [0.5, 6.92, 26.44], [2.34, 9.24, 26.42], [0.5, 4.48, 26.42], [5.27, 1.05, 27.29], [3.28, 5.81, 27.29], [4.23, 3.4, 27.0], [4.31, 8.16, 27.0], [0.01, 7.34, 40.69], [1.48, 0.17, 40.69], [2.85, 7.36, 40.69], [4.23, 0.17, 40.69], [2.85, 8.93, 38.58], [1.42, 6.56, 38.54], [0.0, 8.94, 38.54], [4.28, 6.56, 38.53], [2.85, 5.78, 36.29], [4.27, 8.16, 36.29], [0.0, 5.78, 36.29], [1.42, 8.16, 36.29], [5.7, 7.38, 34.07], [1.41, 0.25, 34.08], [2.86, 7.38, 34.07], [4.29, 0.24, 34.07], [2.8, 9.02, 31.85], [1.47, 6.61, 31.82], [0.03, 9.0, 31.84], [4.25, 6.57, 31.84], [2.91, 5.82, 29.43], [4.2, 8.24, 29.79], [2.82, 1.05, 29.71], [1.48, 8.23, 29.69], [2.85, 2.58, 40.69], [4.32, 4.93, 40.69], [0.01, 2.6, 40.69], [1.38, 4.93, 40.69], [5.69, 4.17, 38.58], [4.27, 1.8, 38.54], [2.85, 4.18, 38.54], [1.43, 1.8, 38.53], [0.0, 1.02, 36.29], [1.43, 3.4, 36.29], [2.85, 1.02, 36.29], [4.27, 3.4, 36.29], [2.85, 2.62, 34.07], [4.26, 5.0, 34.07], [5.69, 2.62, 34.07], [1.44, 5.01, 34.08], [0.05, 4.26, 31.85], [4.3, 1.81, 31.84], [2.82, 4.24, 31.84], [1.38, 1.85, 31.82], [5.64, 1.06, 29.43], [1.37, 3.47, 29.69], [0.03, 5.81, 29.71], [4.35, 3.48, 29.79]], "largest_force_eV_per_A": 0.07}, "run_times": ["structure search with the learned potential PET-MAD and D3 (148 atoms): 508 s on 16 vCPUs (AMD EPYC).", "r²SCAN+rVV10 potentials and edges of a bulk crystal in our DFT code (20 atoms): 11 s on 16 vCPUs (Intel Xeon).", "HSE06 band edges of a bulk crystal in our DFT code (20 atoms): 146 s on 16 vCPUs (AMD EPYC).", "r²SCAN+rVV10 relaxation of a slab in our DFT code, 3 runs (48 to 148 atoms): 109 to 1,267 s each on 16 vCPUs (Intel Xeon).", "r²SCAN+rVV10 single point of a slab in our DFT code (148 atoms): 151 s on 60 vCPUs (AMD EPYC).", "r²SCAN+rVV10 single point of a slab in our DFT code, 2 runs (48 to 100 atoms): 51 to 101 s each on 16 vCPUs (AMD EPYC, Intel Xeon)."]}